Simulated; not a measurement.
{"formula": "BiRh2O5", "space_group": "Pnma", "property": "Bader charges", "method": {"name": "r²SCAN, with Bader's analysis of the density", "program": "our DFT code", "known_error": "In our tests on over 100 crystals, our DFT code's and VASP's mean charges of an element differed by 0.01 e in the median, and by about 0.3 e at most, in perchlorates, where our DFT code's match a calculation with all the electrons."}, "notes": ["Sites are numbered by element in the order of the structure's list, and are given only where an element's atoms differ by 0.05 e or more.", "A Bader charge is not an oxidation state: in a salt it's usually smaller, and in an alloy it also counts how the atoms share the space.", "Our own script averages the atoms' charges, and gives any maximum of the density on a bond between two like atoms of a non-metal or metalloid to those atoms.", "Electrons between the atoms, as in an electride, count as an atom's unless the density has a maximum there.", "The values leave out spin–orbit coupling."], "structure": {"cell": {"a": 7.125, "b": 10.056, "c": 5.131}, "sites": [["Bi", "4c", 0.2422, 0.25, 0.2229], ["Rh", "8d", 0.0789, 0.559, 0.2505], ["O", "4c", 0.379, 0.25, 0.605], ["O", "8d", 0.0212, 0.1175, 0.4033], ["O", "8d", 0.1679, 0.0487, 0.9327]], "relaxed_in": "r²SCAN", "starting_structure": "a guess, made by putting other elements into another crystal's structure, and relaxing or resizing it with learned potentials"}, "values": {"mean_charges_e": {"Bi": 2.05, "Rh": 1.49, "O": -1.0}, "charges_of_unlike_sites_e": {"O1": -1.07, "O2": -1.02, "O3": -0.96}, "mean_basin_volumes_Å3": {"Bi": 15.8, "Rh": 11.4, "O": 10.6}}, "ground_state": {"method": "r²SCAN", "program": "our DFT code", "energy_above_hull_meV_per_atom": 0, "magnetic_order": "none"}, "notes_on_the_results": {"notes": ["The remaining notes are on the crystal's structure and ground state.", "The ground state's Fermi level lies about 0.4 eV below a gap of about 0.9 eV, with 4 holes between them for every 32 atoms."]}, "run_times": {"this_property": ["Our DFT code, r²SCAN single point with Bader charges (32 atoms, 240 k-points): 26 s on 16 vCPUs (AMD EPYC)."]}}